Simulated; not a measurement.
{"formula": "Y3Rh2Sn3", "space_group": "Cmcm", "property": "Bader charges", "method": {"name": "r²SCAN, with Bader's analysis of the density", "program": "our DFT code", "known_error": "In our tests on over 100 crystals, our DFT code's and VASP's mean charges of an element differed by 0.01 e in the median, and by about 0.3 e at most, in perchlorates, where our DFT code's match a calculation with all the electrons."}, "notes": ["Sites are numbered by element in the order of the structure's list, and are given only where an element's atoms differ by 0.05 e or more.", "A Bader charge is not an oxidation state: in a salt it's usually smaller, and in an alloy it also counts how the atoms share the space.", "Our own script averages the atoms' charges, and gives any maximum of the density on a bond between two like atoms of a non-metal or metalloid to those atoms.", "Electrons between the atoms, as in an electride, count as an atom's unless the density has a maximum there.", "The values leave out spin–orbit coupling."], "values": {"mean_charges_e": {"Y": 1.67, "Rh": -1.46, "Sn": -0.7}, "charges_of_unlike_sites_e": {"Sn1": -1.34, "Sn2": -0.37}, "mean_basin_volumes_Å3": {"Y": 16.7, "Rh": 25.6, "Sn": 27.8}}, "structure": {"cell": {"a": 4.533, "b": 10.836, "c": 15.025}, "sites": [["Y", "4c", 0, 0.1518, 0.25], ["Y", "8f", 0, 0.4255, 0.1106], ["Rh", "8f", 0, 0.2965, 0.6073], ["Sn", "4c", 0, 0.8554, 0.25], ["Sn", "8f", 0, 0.1331, 0.0349]], "relaxed_in": "r²SCAN", "starting_structure": "a guess, made by putting other elements into another crystal's structure, and relaxing or resizing it with learned potentials"}, "ground_state": {"method": "r²SCAN", "program": "our DFT code", "energy_above_hull_meV_per_atom": 5, "magnetic_order": "none"}, "run_times": {"this_property": ["Our DFT code, r²SCAN single point with Bader charges (16 atoms, 288 k-points): 27 s on 16 vCPUs (AMD EPYC)."]}}